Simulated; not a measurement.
{"material": "Fdd2 Ag₂O₃(010) on F-43m SiC(110)", "family": "junctions of semiconductors and insulators", "design": {"substrate": "SiC", "film": "Ag2O3", "fit": 1}, "method": "One abrupt interface between two stoichiometric slabs in vacuum, at 0 K, with the film strained to the substrate. Indices are on the axes of each space group's standard setting. Each crystal was relaxed beforehand in r²SCAN+rVV10 in VASP. The learned potential PET-MAD ranked its faces and endings, and with D3 chose the arrangement, and but for magnetic metals and some other magnets set the film's thinning and inner displacements and each slab's far face, which DFT holds as they are. r²SCAN+rVV10 in our DFT code (PAW, 480 eV, dipole correction) relaxed up to 6 Å on each side of the interface, and the same atoms of each slab alone, for up to three pairs of endings. The values are those of the pair with the highest work of separation less the cost of its two cuts, which is the potential's less what the bare slabs gain in DFT. Band edges are those of the unstrained bulk crystals in HSE06, plus any spin–orbit shift from r²SCAN in VASP, lined up by the atoms' potentials in each slab's middle, and followed to the interface along any field there.", "check_against_measurements": {"summary": "The valence offsets were compared with published measurements on 103 pairs, whatever face was measured, and the conduction offsets on 40, many of them derived from measured gaps. They were 0.91 and 0.93 eV off (root mean square). Half of the valence offsets were within 0.38 eV, but 19 missed by over 1 eV, and the worst by 3.9 eV. Sorted afterwards, those with a face that is said to be made neutral by a partly filled plane, or with a warning of a field, did no better than predicting no change, and those with a gap of over 6 eV were about 1.2 eV off. The work and the dipole are unchecked. About a fifth of the library was added after this comparison: most of its magnets, ordered alloys and semimetals, every crystal of over 24 atoms, and those with Pr, Nd or a noble gas.", "properties": {"valence offset": {"bar": "missed, with a mean error in a change of 0.92 eV, against a bar of 0.35 and 1.76 for predicting no change", "least_change_taken_as_resolved": "0.95 eV"}, "conduction offset": {"bar": "missed, with a mean error in a change of 0.70 eV, against a bar of 0.35 and 1.42 for predicting no change", "least_change_taken_as_resolved": "0.95 eV"}}}, "known_limit": "Our DFT code often warns that a k-mesh, which is shifted off Γ, lacks the crystal's symmetry. For 107 bulk crystals with that warning, the HSE06 gaps were within 0.1 eV of VASP's. Its effect on the slabs is untested.", "warnings": ["Nothing tests how far the two crystals would react in time, or whether this interface could be grown. Other faces, endings or oxygen contents can give very different values."], "caution": "Some of these results are doubtful; see the notes after them.", "substrate": {"formula": "SiC", "space_group": "F-43m", "lattice_lengths_A": [4.35, 4.35, 4.35], "face": "(110)", "cells_in_the_ending": 1, "outer_planes_before_relaxing": "SiC, SiC at 1.5 Å", "on_the_relaxed_bare_face": "each element's outermost atom lies at a depth of 0.0 Å for C and 0.2 Å for Si", "hse06_gap_eV": 2.22, "r2scan_rvv10_gap_without_spin_orbit_coupling_eV": 1.68, "spin_orbit_coupling_included": false, "bare_ionisation_energy_eV": 6.72, "bare_electron_affinity_eV": 4.49}, "film": {"formula": "Ag2O3", "space_group": "Fdd2", "lattice_lengths_A": [10.478, 12.9, 3.621], "face": "(010)", "cells_in_the_ending": 1, "outer_planes_before_relaxing": "O, Ag at 0.5 Å, O at 1.1 Å, Ag at 1.7 Å", "on_the_relaxed_bare_face": "each element's outermost atom lies at a depth of 0.0 Å for O and 0.4 Å for Ag", "note": "The lattice lengths are the unstrained crystal's, and the bare levels the strained film's.", "hse06_gap_eV": 1.7, "r2scan_rvv10_gap_without_spin_orbit_coupling_eV": 0.71, "spin_orbit_coupling_included": true, "bare_ionisation_energy_eV": 7.53, "bare_electron_affinity_eV": 5.83}, "fit": "3 cells of Ag₂O₃(010) on 4 of SiC(110), with [101] along [1-1-2], in 53.5 Å² and 201 atoms; the film is strained by −1.9% and −4.1% in the plane and +2.6% along its normal", "values": {"valence_offset_eV": 0.17, "conduction_offset_eV": -0.36, "work_of_separation_J_per_m2": 5.49, "shortest_distance_across_A": 1.25, "interface_dipole_eV": 0.98, "alignment": "straddling (type I), with the lower conduction edge in Ag₂O₃ and the higher valence edge in Ag₂O₃"}, "standard_errors": {}, "definitions": {"valence_offset_eV": "The film's valence edge less the substrate's.", "conduction_offset_eV": "The film's conduction edge less the substrate's.", "work_of_separation_J_per_m2": "The energy to part the interface into two relaxed slabs, with the film still strained.", "shortest_distance_across_A": "The shortest distance between an atom of the substrate and one of the film.", "interface_dipole_eV": "How far joining raises the film's levels against the substrate's, from where a common vacuum level puts them."}, "search": ["the learned potential PET-MAD, with D3's dispersion, relaxed 32 placings, and has a work of separation of 5.82 J/m² for this one", "SiC ends, before relaxing and in one cell of its face, in SiC, SiC at 1.5 Å", "Ag₂O₃ ends, before relaxing and in one cell of its face, in O, Ag at 0.5 Å, O at 1.1 Å, Ag at 1.7 Å"], "other_endings": [], "bonding": "shortest distance across 1.25 Å (O–C, the film's atom first); contacts within 1.17 times their covalent radii and 0.7 Å of both atoms' shortest: O–C 3.7 per nm² at 1.25–1.31 Å, O–Si 9.3 per nm² at 1.57–1.68 Å, Ag–C 3.7 per nm² at 2.05–2.29 Å", "structure": {"cell_A": [[3.076, 4.35, 0.0], [-9.228, 4.35, 0.0], [0.0, 0.0, 53.76]], "symbols": "Si C Si C Si C Si C Si C Si C Si C Si C Si C Si C Si C Si C Si C Si C Si C Si C Si C Si C Si C Si C Si C Si C Si C Si C Si C Si C Si C Si C Si C Si C Si C Si C Si C Si C Si C Si C Si C Si C Si C Si C Si C Si C Si C Si C Si C Si C Si C Si C O Ag O Ag O O Ag O Ag O O Ag O Ag O O Ag O Ag O O Ag O Ag O O Ag O Ag O O Ag O Ag O O Ag O Ag O O Ag O Ag O O Ag O Ag O O Ag O Ag O O Ag O Ag O O Ag O Ag O O Ag O Ag O O Ag O Ag O O Ag O Ag O O Ag O Ag O O Ag O Ag O O Ag O Ag O O Ag O Ag O O Ag O Ag O", "substrate_atoms": 96, "positions_from_the_learned_potential_A": [[-4.62, 6.3, 6.78], [-6.15, 5.48, 6.54], [-6.15, 4.35, 8.01], [-4.62, 7.64, 8.05], [-4.62, 6.52, 9.62], [-6.15, 5.43, 9.59], [-6.15, 4.35, 11.13], [-4.62, 7.62, 11.14], [-4.61, 6.53, 12.67], [-6.15, 5.44, 12.67], [-6.15, 4.35, 14.21], [-4.61, 7.61, 14.21], [-4.61, 6.53, 15.75], [-6.15, 5.44, 15.75], [-6.15, 4.35, 17.28], [-4.61, 7.61, 17.28], [-4.62, 6.53, 18.81], [-6.15, 5.44, 18.81], [-6.15, 4.34, 20.34], [-4.62, 7.62, 20.33], [-4.63, 6.52, 21.87], [-6.15, 5.41, 21.88], [-6.17, 4.24, 23.42], [-4.6, 7.59, 23.32], [-1.54, 6.3, 6.78], [-3.08, 5.48, 6.54], [-3.08, 4.35, 8.01], [-4.62, 3.29, 8.05], [-1.54, 6.52, 9.62], [-3.08, 5.43, 9.59], [-3.08, 4.35, 11.13], [-4.62, 3.27, 11.14], [-4.61, 2.18, 12.67], [-3.08, 5.44, 12.67], [-3.08, 4.35, 14.21], [-4.61, 3.26, 14.21], [-4.61, 2.18, 15.75], [-3.08, 5.44, 15.75], [-3.08, 4.35, 17.28], [-4.61, 3.26, 17.28], [-1.53, 6.52, 18.8], [-3.07, 5.44, 18.81], [-3.08, 4.36, 20.35], [-4.6, 3.27, 20.31], [-4.61, 2.2, 21.83], [-3.06, 5.48, 21.83], [-3.24, 4.58, 23.45], [-4.57, 3.36, 23.22], [-7.69, 6.3, 6.78], [-0.0, 1.13, 6.54], [-0.0, 0.0, 8.01], [1.54, 3.29, 8.05], [-7.69, 6.52, 9.62], [-0.0, 1.08, 9.59], [-0.0, 0.0, 11.13], [1.54, 3.27, 11.14], [-7.69, 6.53, 12.67], [-0.0, 1.09, 12.67], [-9.23, 4.35, 14.21], [1.54, 3.26, 14.21], [1.54, 2.18, 15.75], [0.0, 1.09, 15.75], [0.0, 0.0, 17.28], [1.54, 3.26, 17.28], [-7.69, 6.52, 18.81], [-0.0, 1.09, 18.83], [0.0, 0.01, 20.37], [1.55, 3.27, 20.36], [-7.66, 6.46, 21.85], [-0.01, 1.12, 21.93], [-9.04, 4.39, 23.48], [1.78, 3.26, 23.31], [-1.54, 1.95, 6.78], [-0.0, 5.48, 6.54], [-0.0, 4.35, 8.01], [-1.54, 3.29, 8.05], [-1.54, 2.17, 9.62], [-0.0, 5.43, 9.59], [-0.0, 4.35, 11.13], [-1.54, 3.27, 11.14], [-1.54, 2.18, 12.67], [-0.0, 5.44, 12.67], [0.0, 4.35, 14.21], [-1.54, 3.26, 14.21], [-1.54, 2.18, 15.75], [0.0, 5.44, 15.75], [0.0, 4.35, 17.28], [-1.54, 3.26, 17.28], [-1.54, 2.17, 18.83], [0.0, 5.43, 18.84], [-0.0, 4.33, 20.39], [-1.55, 3.26, 20.38], [-1.56, 2.17, 21.92], [-0.02, 5.42, 21.94], [-0.39, 4.69, 23.61], [-1.68, 3.27, 23.51], [1.26, 2.34, 47.22], [-0.62, 2.85, 46.81], [-0.47, 0.41, 46.5], [-7.0, 7.33, 45.6], [-0.07, 4.01, 44.97], [-5.78, 7.69, 43.97], [-1.36, 3.83, 43.46], [1.01, 2.75, 42.81], [0.8, 5.37, 42.22], [-2.4, 3.54, 41.75], [0.16, 4.26, 40.62], [-1.78, 4.63, 40.15], [-5.68, 7.84, 39.53], [1.17, 4.57, 38.9], [0.9, 2.61, 38.44], [-0.64, 0.44, 37.31], [-0.37, 2.39, 36.85], [-0.04, 4.21, 36.22], [1.81, 3.91, 35.6], [-1.38, 2.09, 35.13], [1.18, 2.81, 34.0], [-0.76, 3.18, 33.53], [-0.55, 0.59, 32.91], [2.19, 3.12, 32.28], [-0.13, 4.06, 31.82], [-5.77, 7.69, 30.69], [-1.41, 3.83, 30.25], [1.04, 2.76, 29.48], [0.76, 5.37, 29.02], [-2.4, 3.53, 28.46], [-0.06, 4.71, 27.33], [-2.23, 5.41, 27.53], [0.18, 0.79, 24.89], [1.6, 4.89, 26.13], [0.79, 3.55, 24.09], [-5.92, 3.79, 47.22], [-7.8, 4.3, 46.81], [-4.57, 6.21, 46.5], [-4.95, 4.43, 45.6], [-7.25, 5.46, 44.97], [-3.73, 4.79, 43.97], [-8.54, 5.28, 43.46], [-6.17, 4.2, 42.81], [-6.38, 6.82, 42.22], [-0.35, 0.64, 41.75], [-7.02, 5.71, 40.62], [0.27, 1.73, 40.15], [-3.62, 4.94, 39.53], [-6.01, 6.02, 38.9], [-6.28, 4.06, 38.44], [-4.74, 6.24, 37.31], [-7.54, 3.84, 36.85], [-7.21, 5.66, 36.22], [-5.37, 5.36, 35.6], [-5.48, 7.89, 35.13], [-5.99, 4.26, 34.0], [-7.94, 4.63, 33.53], [-4.65, 6.39, 32.91], [-4.98, 4.57, 32.28], [-7.31, 5.51, 31.82], [-3.72, 4.79, 30.69], [-8.55, 5.28, 30.19], [-6.18, 4.28, 29.55], [-6.3, 6.88, 28.87], [-0.38, 0.67, 28.4], [-6.81, 6.44, 26.99], [-0.04, 2.58, 27.39], [-3.26, 5.39, 24.81], [-5.39, 6.82, 25.33], [-6.02, 4.73, 24.97], [-0.79, 5.24, 47.22], [-2.67, 5.75, 46.81], [-2.52, 3.31, 46.5], [-2.9, 1.53, 45.6], [-5.2, 2.56, 44.97], [-1.68, 1.89, 43.97], [-3.41, 6.73, 43.46], [-1.04, 5.66, 42.81], [-4.33, 3.92, 42.22], [-4.46, 6.44, 41.75], [-4.97, 2.81, 40.62], [-3.84, 7.53, 40.15], [-1.57, 2.04, 39.53], [-3.96, 3.12, 38.9], [-1.15, 5.51, 38.44], [-2.69, 3.34, 37.31], [-2.42, 5.29, 36.85], [-5.16, 2.76, 36.22], [-3.32, 2.46, 35.6], [-3.43, 4.99, 35.13], [-0.87, 5.71, 34.0], [-2.81, 6.08, 33.53], [-2.6, 3.49, 32.91], [-2.93, 1.66, 32.28], [-5.25, 2.61, 31.82], [-1.67, 1.89, 30.69], [-3.45, 6.77, 30.2], [-1.07, 5.69, 29.67], [-4.33, 3.9, 28.96], [-4.36, 6.58, 28.36], [-5.04, 3.08, 27.25], [-7.17, 4.26, 27.27], [-1.68, 2.74, 24.65], [-4.67, 2.98, 25.24], [-0.51, 5.58, 24.89]], "relaxed_positions_A": [[-4.62, 6.3, 6.78], [-6.15, 5.48, 6.54], [-6.15, 4.35, 8.01], [-4.62, 7.64, 8.05], [-4.62, 6.52, 9.62], [-6.15, 5.43, 9.59], [-6.15, 4.35, 11.13], [-4.62, 7.62, 11.14], [-4.61, 6.53, 12.67], [-6.15, 5.44, 12.67], [-6.15, 4.35, 14.21], [-4.61, 7.61, 14.21], [-4.61, 6.53, 15.75], [-6.15, 5.44, 15.75], [-6.15, 4.35, 17.28], [-4.61, 7.61, 17.28], [-4.62, 6.53, 18.82], [-6.16, 5.44, 18.82], [-6.16, 4.34, 20.36], [-4.63, 7.62, 20.34], [-4.65, 6.53, 21.89], [-6.16, 5.41, 21.91], [-6.19, 4.26, 23.44], [-4.63, 7.6, 23.34], [-1.54, 6.3, 6.78], [-3.08, 5.48, 6.54], [-3.08, 4.35, 8.01], [-4.62, 3.29, 8.05], [-1.54, 6.52, 9.62], [-3.08, 5.43, 9.59], [-3.08, 4.35, 11.13], [-4.62, 3.27, 11.14], [-4.61, 2.18, 12.67], [-3.08, 5.44, 12.67], [-3.08, 4.35, 14.21], [-4.61, 3.26, 14.21], [-4.61, 2.18, 15.75], [-3.08, 5.44, 15.75], [-3.08, 4.35, 17.28], [-4.61, 3.26, 17.28], [-1.54, 6.52, 18.81], [-3.08, 5.44, 18.82], [-3.08, 4.36, 20.35], [-4.61, 3.28, 20.33], [-4.62, 2.2, 21.85], [-3.07, 5.48, 21.86], [-3.25, 4.62, 23.49], [-4.57, 3.37, 23.25], [-7.69, 6.3, 6.78], [-0.0, 1.13, 6.54], [-0.0, 0.0, 8.01], [1.54, 3.29, 8.05], [-7.69, 6.52, 9.62], [-0.0, 1.08, 9.59], [-0.0, 0.0, 11.13], [1.54, 3.27, 11.14], [-7.69, 6.53, 12.67], [0.0, 1.09, 12.67], [-9.23, 4.35, 14.21], [1.54, 3.26, 14.21], [1.54, 2.18, 15.75], [0.0, 1.09, 15.75], [0.0, 0.0, 17.28], [1.54, 3.26, 17.28], [-7.69, 6.53, 18.82], [-0.0, 1.1, 18.83], [-0.0, 0.02, 20.37], [1.54, 3.28, 20.37], [-7.66, 6.49, 21.88], [-0.01, 1.15, 21.92], [-9.06, 4.44, 23.48], [1.79, 3.29, 23.36], [-1.54, 1.95, 6.78], [-0.0, 5.48, 6.54], [-0.0, 4.35, 8.01], [-1.54, 3.29, 8.05], [-1.54, 2.17, 9.62], [-0.0, 5.43, 9.59], [-0.0, 4.35, 11.13], [-1.54, 3.27, 11.14], [-1.54, 2.18, 12.67], [0.0, 5.44, 12.67], [0.0, 4.35, 14.21], [-1.54, 3.26, 14.21], [-1.54, 2.18, 15.75], [0.0, 5.44, 15.75], [0.0, 4.35, 17.28], [-1.54, 3.26, 17.28], [-1.54, 2.17, 18.82], [-0.0, 5.43, 18.85], [-0.01, 4.33, 20.4], [-1.56, 3.26, 20.36], [-1.57, 2.17, 21.88], [-0.03, 5.42, 21.96], [-0.4, 4.74, 23.68], [-1.64, 3.24, 23.48], [1.3, 2.26, 47.26], [-0.58, 2.77, 46.85], [-0.43, 0.33, 46.53], [-6.96, 7.25, 45.63], [-0.02, 3.93, 45.0], [-5.73, 7.61, 44.0], [-1.31, 3.75, 43.5], [1.06, 2.67, 42.84], [0.84, 5.29, 42.26], [-2.36, 3.46, 41.78], [0.2, 4.18, 40.65], [-1.74, 4.55, 40.18], [-5.63, 7.76, 39.56], [1.21, 4.48, 38.93], [0.94, 2.53, 38.47], [-0.6, 0.36, 37.34], [-0.32, 2.31, 36.88], [0.01, 4.13, 36.25], [1.85, 3.83, 35.63], [-1.33, 2.01, 35.16], [1.23, 2.73, 34.03], [-0.71, 3.1, 33.56], [-0.5, 0.51, 32.94], [2.24, 3.03, 32.31], [-0.08, 3.98, 31.85], [-5.72, 7.61, 30.73], [-1.35, 3.74, 30.28], [1.11, 2.68, 29.54], [0.82, 5.28, 29.05], [-2.36, 3.47, 28.48], [0.11, 4.57, 27.34], [-2.13, 5.33, 27.53], [0.26, 0.93, 24.83], [1.76, 4.85, 26.13], [0.75, 3.59, 24.1], [-5.88, 3.71, 47.26], [-7.76, 4.22, 46.85], [-4.53, 6.13, 46.53], [-4.91, 4.35, 45.63], [-7.2, 5.38, 45.0], [-3.68, 4.71, 44.0], [-8.49, 5.2, 43.5], [-6.12, 4.12, 42.84], [-6.33, 6.74, 42.26], [-0.31, 0.56, 41.78], [-6.97, 5.63, 40.65], [0.31, 1.65, 40.18], [-3.58, 4.86, 39.56], [-5.96, 5.93, 38.93], [-6.24, 3.98, 38.47], [-4.7, 6.16, 37.34], [-7.5, 3.76, 36.88], [-7.17, 5.58, 36.25], [-5.33, 5.28, 35.63], [-5.44, 7.81, 35.16], [-5.95, 4.18, 34.03], [-7.89, 4.55, 33.56], [-4.6, 6.31, 32.94], [-4.94, 4.48, 32.31], [-7.26, 5.43, 31.85], [-3.67, 4.71, 30.73], [-8.48, 5.19, 30.24], [-6.13, 4.19, 29.59], [-6.25, 6.82, 28.91], [-0.3, 0.61, 28.48], [-6.78, 6.33, 27.04], [-0.01, 2.5, 27.54], [-3.3, 5.36, 24.88], [-5.44, 6.83, 25.34], [-6.02, 4.64, 25.02], [-0.75, 5.16, 47.26], [-2.63, 5.67, 46.85], [-2.48, 3.23, 46.53], [-2.86, 1.45, 45.63], [-5.15, 2.48, 45.0], [-1.63, 1.81, 44.0], [-3.36, 6.65, 43.5], [-1.0, 5.57, 42.84], [-4.28, 3.84, 42.26], [-4.41, 6.36, 41.78], [-4.92, 2.73, 40.65], [-3.79, 7.45, 40.18], [-1.53, 1.96, 39.56], [-3.91, 3.03, 38.93], [-1.11, 5.43, 38.47], [-2.65, 3.26, 37.34], [-2.37, 5.21, 36.88], [-5.12, 2.68, 36.25], [-3.28, 2.38, 35.63], [-3.38, 4.91, 35.16], [-0.82, 5.63, 34.03], [-2.76, 6.0, 33.56], [-2.55, 3.41, 32.94], [-2.89, 1.58, 32.31], [-5.21, 2.53, 31.85], [-1.62, 1.81, 30.73], [-3.38, 6.68, 30.23], [-1.02, 5.59, 29.67], [-4.28, 3.84, 28.99], [-4.33, 6.56, 28.39], [-5.04, 3.01, 27.28], [-7.13, 4.18, 27.33], [-1.7, 2.62, 24.56], [-4.69, 3.01, 25.27], [-0.59, 5.6, 24.98]], "largest_force_eV_per_A": 0.075}, "notes_on_the_results": {"warnings": ["The slab of Ag₂O₃ carries a field, by which its levels are put 0.26 eV lower at the interface than in its middle. The values are less sure for that.", "Alone, the slab of Ag₂O₃ has states deep in its gap, as a face that isn't fully reconstructed does. Its bare levels, the dipole and the work may therefore be far from a real surface's, and so may the line-up where the crystals hardly bond.", "The joined cell has next to no gap in r²SCAN, so the offsets depend on how the states there are filled.", "The joined cell has rearranged, moving an atom of O in Ag₂O₃ by 2.4 Å, and another search could end elsewhere.", "The crystals have begun to react or mix, and the values include that. These atoms have lost at least half of their shortest bonds to their own crystal, and are bonded to the other: 3 O of Ag₂O₃ (from Ag to Si) and 2 O of Ag₂O₃ (from Ag to C)."]}, "run_times": ["structure search with the learned potential PET-MAD and D3 (201 atoms): 810 s on 16 vCPUs (AMD EPYC).", "r²SCAN+rVV10 potentials and edges of a bulk crystal in our DFT code, 2 runs (2 to 10 atoms): 6 to 10 s each on 16 vCPUs (Intel Xeon).", "HSE06 band edges of a bulk crystal in our DFT code, 2 runs (2 to 10 atoms): 8 to 29 s each on 16 vCPUs (Intel Xeon).", "r²SCAN+rVV10 relaxation of a slab in our DFT code, 3 runs (96 to 201 atoms): 181 to 1,960 s each on 16 vCPUs (AMD EPYC, Intel Xeon).", "r²SCAN+rVV10 single point of a slab in our DFT code, 3 runs (96 to 201 atoms): 23 to 180 s each on 16 vCPUs (AMD EPYC, Intel Xeon)."]}